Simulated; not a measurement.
{"property": "segregation of a dopant, solute or vacancy to a planar fault", "host": "RuAl", "host_structure": "B2", "fault": "top of the slip by [0 0 1] on (1 1 0)", "guest": "Mn on a site of Ru", "series": ["Guests on sites of Ru at the top of the slip by [0 0 1] on (1 1 0) in B2 RuAl"], "definition": "A segregation energy is that of the cell with the guest at a site, less that with it at the reference, 9.5 Å from the fault's middle. A negative one means that the fault binds the guest. The crystal has slipped by 0.50 of the vector, where its energy is highest, so a negative one lowers the barrier to slip.", "method": "r²SCAN, with plane waves and PAW, in a fixed periodic cell of 120 sites, in which the faults lie 21 Å apart and the guest 8.4 Å from its images. The learned potential PET-MAD, which knows no charge, relaxed 15 starts, with the guest or its neighbours pushed off each site. r²SCAN relaxed every atom, from each ideal site, keeping each start's symmetry, with each atomic plane's centre held sideways. The plane waves faded out smoothly about a cutoff of 480 eV, with Gaussian smearing of 0.2 eV, and energies are taken to zero width. It was relaxed on 3×3×1 k-points, and its energy is on 9×8×3. The DFT code's search for lower electronic states ran on each final structure, on the coarser mesh, and included magnetic ones. PBEsol and RPBE repeated the main sites as single points on r²SCAN's structures, at 360 and 360 eV. The structures were scaled by 0.998 for PBEsol and 1.013 for RPBE, which brings the pure host to that functional's own volume. There is no spin–orbit coupling, and no vibration or temperature. Neighbours are listed out to 3.15 Å, or to 1.22 times the nearest one's distance if that is more.", "known_errors": "These segregation energies haven't been checked against measurements. Wider or longer cells, or denser k-meshes, moved the energies of ten substitutional solutes in nonmagnetic elemental metals by 0.005 eV (5%) on average, and at most by 0.02. Larger cells weren't tried in compounds. A search with three times the starts and no symmetry changed one of 13 cases drawn at random, none of them an interstitial, by over 0.01 eV. That was Ni in TiN, by 0.06, which can leave its site in several directions. A metal's expansion is an estimate, corrected by the finer mesh's stress and a guessed stiffness, and can differ by 0.05 Å from its relaxed structure's.", "doubts": ["Some of these results are doubtful; see the notes after them."], "segregation_energy_on_the_site_nearest_the_fault's_middle_eV": {"r2SCAN": 0.162, "PBEsol": 0.091, "RPBE": 0.081}, "agreement": "The methods agree on the sign. They span 0.081, or 73% of their mean size.", "lowest_site_near_the_fault": {"height_ang": -5.26, "segregation_energy_eV": {"r2SCAN": -0.108, "PBEsol": -0.07, "RPBE": -0.07}}, "sites": [{"height_ang": -0.91, "segregation_energy_eV": {"r2SCAN": 0.162, "PBEsol": 0.091, "RPBE": 0.081}, "r2SCAN": {"without_the_guest": {"neighbours_ang": "1 Al at 2.441, 4 Al at 2.602, 2 Al at 2.675, 2 Ru at 2.983, 2 Ru at 3.102", "bader_charge_e": -1.7, "moment_muB": 0.39}, "neighbours_ang": "1 Al at 2.535, 4 Al at 2.681, 2 Al at 2.718, 2 Ru at 2.936, 2 Ru at 3.009", "move_off_the_site_ang": 0.05, "bader_charge_e": 0.21, "moment_muB": 3.68, "segregation_on_the_coarser_mesh_eV": 0.211}}, {"height_ang": -3.19, "segregation_energy_eV": {"r2SCAN": 0.292, "PBEsol": 0.158, "RPBE": 0.195}, "r2SCAN": {"without_the_guest": {"neighbours_ang": "2 Al at 2.470, 6 Al at 2.583, 2 Ru at 2.954, 2 Ru at 2.983, 2 Ru at 3.102", "bader_charge_e": -2.39, "moment_muB": 0.03}, "neighbours_ang": "2 Al at 2.586, 2 Al at 2.636, 4 Al at 2.662, 2 Ru at 2.793, 1 Ru at 2.913, 1 Ru at 2.919, 2 Ru at 3.108", "move_off_the_site_ang": 0.09, "bader_charge_e": 0.02, "moment_muB": 3.34, "segregation_on_the_coarser_mesh_eV": 0.308}}, {"height_ang": -5.26, "segregation_energy_eV": {"r2SCAN": -0.108, "PBEsol": -0.07, "RPBE": -0.07}, "r2SCAN": {"without_the_guest": {"neighbours_ang": "6 Al at 2.585, 2 Al at 2.595, 2 Ru at 2.954, 2 Ru at 2.983, 2 Ru at 3.007", "bader_charge_e": -2.11, "moment_muB": -0.01}, "neighbours_ang": "4 Al at 2.677, 3 Al at 2.687, 1 Al at 2.691, 2 Ru at 2.859, 2 Ru at 2.890, 2 Ru at 2.944", "move_off_the_site_ang": 0.02, "bader_charge_e": 0.17, "moment_muB": 3.43, "segregation_on_the_coarser_mesh_eV": -0.105}}, {"height_ang": -7.4, "segregation_energy_eV": {"r2SCAN": -0.01}, "r2SCAN": {"without_the_guest": {"neighbours_ang": "4 Al at 2.580, 4 Al at 2.584, 2 Ru at 2.969, 2 Ru at 2.983, 2 Ru at 3.007", "bader_charge_e": -2.14, "moment_muB": -0.01}, "neighbours_ang": "8 Al at 2.670, 4 Ru at 2.890, 2 Ru at 2.935", "move_off_the_site_ang": 0.01, "bader_charge_e": 0.12, "moment_muB": 3.4, "segregation_on_the_coarser_mesh_eV": -0.025}}, {"height_ang": -9.49, "role": "the reference", "stands_at_eV": 0.0, "r2SCAN": {"without_the_guest": {"neighbours_ang": "6 Al at 2.583, 2 Al at 2.592, 2 Ru at 2.969, 2 Ru at 2.983, 2 Ru at 2.992", "bader_charge_e": -2.1, "moment_muB": 0.01}, "neighbours_ang": "6 Al at 2.671, 2 Al at 2.680, 2 Ru at 2.882, 2 Ru at 2.894, 2 Ru at 2.928", "move_off_the_site_ang": 0.01, "bader_charge_e": 0.14, "moment_muB": 3.43}}], "clean_fault_r2SCAN": {"energy_mJ_per_m2": 1130, "expansion_along_the_normal_ang": 0.31, "volume_for_each_site_ang3": 13.47}, "perfect_crystal_r2SCAN": {"space_group": "Pm-3m (221)", "unstrained_cell_to_which_the_indices_refer": {"a_ang": 2.983, "b_ang": 2.983, "c_ang": 2.983, "alpha": 90.0, "beta": 90.0, "gamma": 90.0}, "bulk_modulus_at_fixed_shape_and_sites_GPa": 220}, "structures_r2SCAN": {"about": "The atoms are those nearest the guest, in Å from it, with z along the fault's normal.", "cell_ang": [[0.0, 8.438, 0.0], [-8.95, 0.0, 0.0], [-1.492, 0.0, 21.407]], "at_a_height_of_-0.91_ang": ["Mn 0.000 0.000 0.000", "Al -0.002 0.000 2.535", "Al 1.547 -2.174 -0.252", "Al 1.547 2.174 -0.252", "Al -1.549 -2.174 -0.254", "Al -1.549 2.174 -0.254", "Al 1.548 0.000 -2.234", "Al -1.549 0.000 -2.234", "Ru 2.935 0.000 0.042", "Ru -2.936 0.000 0.041", "Ru 0.000 -2.069 -2.184", "Ru 0.000 2.069 -2.184", "Ru -1.520 -2.105 2.192", "Ru -1.520 2.105 2.192", "Ru 1.520 -2.105 2.194", "Ru 1.520 2.105 2.194", "Al 2.991 0.000 2.487", "Al -2.992 0.000 2.486", "Ru -0.001 4.219 0.054", "Ru 2.984 -2.113 -2.236", "Ru 2.984 2.113 -2.236", "Ru -2.984 -2.114 -2.238", "Ru -2.984 2.114 -2.238", "Ru 0.000 0.000 -4.294", "Ru 1.499 0.000 4.471", "Ru -1.501 0.000 4.471"], "at_the_reference": ["Mn 0.000 0.000 0.000", "Al 1.538 -2.182 -0.029", "Al 1.538 2.182 -0.029", "Al -1.536 -2.183 -0.029", "Al -1.536 2.183 -0.029", "Al -1.535 0.000 -2.189", "Al 1.537 0.000 -2.188", "Al 1.542 0.000 2.192", "Al -1.541 0.000 2.193", "Ru 0.001 -2.050 2.026", "Ru 0.001 2.050 2.026", "Ru -2.892 0.000 -0.007", "Ru 2.896 0.000 -0.007", "Ru 0.001 -2.059 -2.082", "Ru 0.001 2.059 -2.082", "Ru -2.984 -2.112 2.079", "Ru -2.984 2.112 2.079", "Ru 2.986 -2.112 2.079", "Ru 2.986 2.112 2.079", "Ru 0.002 4.219 -0.008", "Ru 0.001 0.000 -4.229", "Ru 0.002 0.000 4.233", "Ru -2.984 -2.111 -2.136", "Ru -2.984 2.111 -2.136", "Ru 2.986 -2.111 -2.136", "Ru 2.986 2.111 -2.136"]}, "notes_on_the_results": {"doubts": ["r²SCAN gave the host's atoms moments of up to 0.41 μB, though it isn't a magnet, and magnetised the fault even without a guest. It tends to overstate metals' magnetism.", "This is the straight path's top. Without a guest, a path that relaxes sideways is 9% lower in r²SCAN."]}, "run_times": ["r²SCAN relaxation of the perfect crystal, in the DFT code (2 atoms): 15 s on 8 vCPUs (AMD EPYC).", "r²SCAN single points of the perfect crystal, in the DFT code (20 atoms): 61 s on 8 vCPUs (AMD EPYC).", "r²SCAN relaxations and single points along a slip, in the DFT code (20 atoms): 681 s on 16 vCPUs (AMD EPYC).", "a search of a guest's sites and forms on the learned potential PET-MAD (120 atoms): 65 s on 16 vCPUs (AMD EPYC).", "r²SCAN runs of the wide cell without a guest, in the DFT code, 2 runs (120 atoms): 228 to 501 s each on 16 vCPUs (Intel Xeon, Intel Xeon 6975P-C).", "r²SCAN relaxation and single point of a guest at one site, in the DFT code, 5 runs (120 atoms): 1,339 to 1,996 s each on 32 vCPUs (AMD EPYC 9755, Intel Xeon).", "PBEsol search for the perfect crystal's volume, in the DFT code (2 atoms): 6 s on 8 vCPUs (AMD EPYC).", "PBEsol single points on r²SCAN's structures, in the DFT code, 4 runs (120 atoms): 25 to 29 s each on one H100.", "RPBE search for the perfect crystal's volume, in the DFT code (2 atoms): 9 s on 8 vCPUs (AMD EPYC).", "RPBE single points on r²SCAN's structures, in the DFT code, 4 runs (120 atoms): 26 to 37 s each on one H100."]}